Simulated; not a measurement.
{"series": "Ordered monolayers: R = butyl; Si(111), with one H on each top Si atom; 3.13 molecules per nm²", "what_changes": "the head", "about": "These values are gathered from the members' own records, and the series may have further members that aren't given here. A pair of members is compared in the methods that have both. The methods disagree on it if two put it in opposite orders, each by more than any stated margin, and it's otherwise too close to tell if one is within that margin. Signs are counted likewise. A percentage is null where the mean size is within the margin. Agreement between methods doesn't show that they're right.", "quantities": [{"quantity": "the energy of the equation, per molecule, in eV", "methods_and_checks": ["Plane-wave PAW DFT in VASP 6.6.1, at 0 K with no vibrations. rev-vdW-DF2 relaxed the structures, and r²SCAN+rVV10, optB88-vdW and BEEF-vdW are single points on those. These calculations missed our marks against measured monolayers, as their changes of work function are off by 69 to 87%, mostly too negative, and their energies are unchecked. A second, harder search of 55 random layers found a packing over 0.1 eV lower for 3 of them, by up to 0.3 eV (16%). It moved their changes of work function, which depend strongly on the packing, by about 0.14 eV (12%) on average, and by up to 1.6 eV."], "members": [{"member": "Si–H* + R–CH=CH₂ → Si–CH₂CH₂R*", "rev-vdW-DF2": -1.65, "r²SCAN+rVV10": -1.71, "optB88-vdW": -1.76, "BEEF-vdW": -1.44}, {"member": "Si–H* + R–C≡CH → Si–CH=CHR*", "rev-vdW-DF2": -2.27, "r²SCAN+rVV10": -2.34, "optB88-vdW": -2.39, "BEEF-vdW": -2.07}], "agreement": {"margin": 0.1, "all methods": {"on_each_member's_sign": {"agree": 2, "disagree": 0}, "on_each_pair's_order": {"agree": 1, "disagree": 0}}, "r²SCAN+rVV10 against rev-vdW-DF2": {"on_each_member's_sign": {"agree": 2, "disagree": 0}, "on_each_pair's_order": {"agree": 1, "disagree": 0}, "mean_difference": -0.065, "mean_absolute_difference_as_percent_of_the_mean_size": 3.3, "mean_absolute_difference_in_changes_between_members_as_percent_of_their_mean_size": 1.6}, "optB88-vdW against rev-vdW-DF2": {"on_each_member's_sign": {"agree": 2, "disagree": 0}, "on_each_pair's_order": {"agree": 1, "disagree": 0}, "mean_difference": -0.115, "mean_absolute_difference_as_percent_of_the_mean_size": 5.9, "mean_absolute_difference_in_changes_between_members_as_percent_of_their_mean_size": 1.6}, "BEEF-vdW against rev-vdW-DF2": {"on_each_member's_sign": {"agree": 2, "disagree": 0}, "on_each_pair's_order": {"agree": 1, "disagree": 0}, "mean_difference": 0.205, "mean_absolute_difference_as_percent_of_the_mean_size": 10.5, "mean_absolute_difference_in_changes_between_members_as_percent_of_their_mean_size": 1.6}}}, {"quantity": "the change of work function, in eV", "methods_and_checks": ["Plane-wave PAW DFT in VASP 6.6.1, at 0 K with no vibrations. rev-vdW-DF2 relaxed the structures, and r²SCAN+rVV10, optB88-vdW and BEEF-vdW are single points on those. These calculations missed our marks against measured monolayers, as their changes of work function are off by 69 to 87%, mostly too negative, and their energies are unchecked. A second, harder search of 55 random layers found a packing over 0.1 eV lower for 3 of them, by up to 0.3 eV (16%). It moved their changes of work function, which depend strongly on the packing, by about 0.14 eV (12%) on average, and by up to 1.6 eV."], "members": [{"member": "Si–H* + R–CH=CH₂ → Si–CH₂CH₂R*", "rev-vdW-DF2": -0.61, "r²SCAN+rVV10": -0.61, "optB88-vdW": -0.61, "BEEF-vdW": -0.6}, {"member": "Si–H* + R–C≡CH → Si–CH=CHR*", "rev-vdW-DF2": -0.82, "r²SCAN+rVV10": -0.84, "optB88-vdW": -0.82, "BEEF-vdW": -0.82}], "agreement": {"margin": 0.3, "all methods": {"on_each_member's_sign": {"agree": 2, "disagree": 0}, "on_each_pair's_order": {"agree": 0, "disagree": 0, "too_close_to_tell": 1}}, "r²SCAN+rVV10 against rev-vdW-DF2": {"on_each_member's_sign": {"agree": 2, "disagree": 0}, "on_each_pair's_order": {"agree": 0, "disagree": 0, "too_close_to_tell": 1}, "mean_difference": -0.01, "mean_absolute_difference_as_percent_of_the_mean_size": 1.4, "mean_absolute_difference_in_changes_between_members_as_percent_of_their_mean_size": null}, "optB88-vdW against rev-vdW-DF2": {"on_each_member's_sign": {"agree": 2, "disagree": 0}, "on_each_pair's_order": {"agree": 0, "disagree": 0, "too_close_to_tell": 1}, "mean_difference": 0.0, "mean_absolute_difference_as_percent_of_the_mean_size": 0.0, "mean_absolute_difference_in_changes_between_members_as_percent_of_their_mean_size": null}, "BEEF-vdW against rev-vdW-DF2": {"on_each_member's_sign": {"agree": 2, "disagree": 0}, "on_each_pair's_order": {"agree": 0, "disagree": 0, "too_close_to_tell": 1}, "mean_difference": 0.005, "mean_absolute_difference_as_percent_of_the_mean_size": 0.7, "mean_absolute_difference_in_changes_between_members_as_percent_of_their_mean_size": null}}}]}